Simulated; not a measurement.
{"formula": "Sr2Rh5Zn5", "space_group": "Pmmm", "property": "plasma frequency and Fermi velocity", "method": {"name": "r²SCAN", "program": "The DFT code and BoltzTraP2 26.3.1", "known_error": "In our tests on 28 metals, its plasma frequencies missed the measured ones by 13% in the median and were mostly too high, most of all in the magnets Fe and FeSn, at 1.7 and 2.6 times the measured."}, "notes": ["BoltzTraP2 interpolated the bands from 1128 irreducible k-points. The sums over the Fermi surface are at 300 K, without spin–orbit coupling. The plasma frequency is Drude's, unscreened. All electrons are taken to have one mean free path λ, which isn't calculated. Correlations that make electrons heavier are left out."], "values": {"plasma_frequency_eV": 3.77, "rms_fermi_velocity_1e5_m_per_s": 4.79, "resistivity_times_mean_free_path_1e-16_ohm_m2": 18.2, "lowest_plasma_frequency_eV": 2.9, "highest_plasma_frequency_eV": 4.95, "resistivity_times_mean_free_path_along_best_axis_1e-16_ohm_m2": 11.6, "resistivity_times_mean_free_path_along_worst_axis_1e-16_ohm_m2": 27.0}, "structure": {"cell": {"a": 4.003, "b": 5.607, "c": 9.295}, "sites": [["Sr", "1a", 0, 0, 0], ["Sr", "1g", 0, 0.5, 0.5], ["Rh", "1d", 0.5, 0, 0.5], ["Rh", "4v", 0.5, 0.254, 0.2466], ["Zn", "1f", 0.5, 0.5, 0], ["Zn", "2q", 0, 0, 0.3317], ["Zn", "2r", 0, 0.5, 0.176]], "relaxed_in": "r²SCAN", "starting_structure": "a guess, made by putting other elements into another crystal's structure, and relaxing or resizing it with learned potentials"}, "ground_state": {"method": "r²SCAN", "program": "dft", "energy_above_hull_meV_per_atom": 4, "magnetic_order": "none"}, "notes_on_the_results": {"notes": ["The plasma frequency is 4.95 eV along a, 3.12 along b and 2.90 along c, with a root mean square of 3.77. On their own k-mesh, these sums have 0.41 states per eV and atom at the Fermi level.", "The resistivity times λ is 11.6 × 10⁻¹⁶ Ω m² along a, 24.1 along b and 27.0 along c, with a harmonic mean of 18.2."]}, "run_times": {"this_property": ["r²SCAN single point with band energies, 7 runs (12 atoms, 210 k-points): from 10 s (bands at 75 k-points) to 54 s (bands at 320 k-points) on 16 vCPUs, summing to 3.0 min.", "BoltzTraP2, band interpolation and Boltzmann transport, 4 runs (12 atoms, 10 bands): from 3 s (75 irreducible k-points) to 9 s (1,128 irreducible k-points) on 4 vCPUs (Intel Xeon), summing to 23 s.", "Together these used 50 vCPU-minutes."]}}